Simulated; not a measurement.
{"property": "local vibrational modes of a defect", "host": "monoclinic ZrO₂", "formula": "ZrO2", "defect": "Mg on a site of Zr", "symbol": "Mg_Zr", "charge": "0", "space_group_of_the_host": "P2_1/c", "series": ["Local modes of an atom on a site of Zr in monoclinic ZrO₂", "Local modes of Mg_Zr in monoclinic ZrO₂, by charge", "Local modes of Mg_Zr(0) across hosts"], "method": "Every value is calculated by DFT, and not measured, in the plane-wave PAW program VASP 6.6.1, and is in the meta-GGA r²SCAN unless it's under another method's name. The cell has 72 sites, on the lattice of r²SCAN in our DFT code, with one mean-value k-point, a cutoff of 500 eV and the PAW files Mg, O_GW_new and Zr_sv_GW. Each run began with a rough one in PBEsol. The form and spin that it starts from were the lowest at this charge in HSE06, in a search of many sites, shapes and spins in our DFT code, on an earlier build, in which this charge is stable for some Fermi levels. That leaves out states whose carrier spreads into the host's bands. Such a search misses a lower form in about 4% of cases. r²SCAN relaxed that start, and moved each light atom (Mg#2 and O#1) by ±0.02 Å along three axes. The other force constants began as the perfect supercell's in r²SCAN, with guessed springs for new bonds. Those that a local mode needs were then calculated, by further moves along it, until at least 95% of it lay along calculated moves. That analysis is by our own code. To compare methods, the screened hybrid HSE06 and the GGAs PBEsol and RPBE were each set to relax the defect in that cell, and to move it there along the highest of those modes, up to three (only the highest of a degenerate set), allowing for a small change in their shape. All keep that one lattice. Each method's own would change its values. There is no dispersion term, spin–orbit coupling, temperature or zero-point expansion of the lattice.", "lab_check": "For modes of heavier atoms, r²SCAN passed a check against 45 measured lines in semiconductors, with none in an oxide. It found no mode for one. Its harmonic values of the rest were 2.0% off on average and 9% at worst, and its changes between defects in one host were 8% off, with the right sign in 269 of the 270 that were over 3%. HSE06 was about 2% off, and PBEsol and RPBE 3 to 4% too low. Over both H and heavier atoms, 45 isotope shifts were 4.6% off. Most of the measured lines were read in abstracts, reviews and tables, and no mode in a gap of the host's bands was among them.", "known_error": "In 95 defects in oxides, nitrides and other crystals with wide gaps, a cell of about twice this size changed local modes by 0.5% on average and 2.6% at most, but for one that relaxed otherwise. A 2×2×2 k-mesh changed those of about 120 defects by 0.2% on average and 3% at most. Harder PAW files at 950 eV changed 115 defects' modes by 0.5% on average and 7% at most. Moving every atom changed three defects' by at most 0.2%. A mode near a band's edge can count as local in one cell and not in another, and one can be missed if it's weakly localised, above all in a gap, or if it lies mostly on a displaced neighbour. Under 1,000 cm⁻¹ HSE06's values, which come from its forces, are now and then rough. ", "definitions": "A local mode here lies outside the perfect crystal's phonon bands (over 1% above their top, or in a gap and 2.5% clear of them), and has at least 30% of its kinetic energy on the light atoms and their neighbours. The defect's other atoms may have modes of their own, which are given apart, and only where they were calculated and lie over 2% above the bands. The point group is that of the atoms within about 3 Å of the defect, to 0.05 Å. Modes that it makes degenerate are given as one, at their mean, since the cell's shape and its k-points can split them, and can lower the point group too. Wavenumbers are harmonic unless they're called anharmonic, and are for each element's commonest isotope. Whether a mode shows in infrared absorption or Raman scattering isn't calculated. A light atom's force constants and own wavenumbers are with every other atom held, along its three principal axes, and aren't lines of a spectrum. Its quartiles are those of the wavenumbers among which its kinetic energy along that axis is shared once all atoms move. Inside the host's bands these are rough, since they rest mostly on the perfect crystal's force constants, and are no sharp lines. A small v is a vacancy.", "structure_in_r²SCAN": {"shape": "One Mg lies on a 7-fold site of Zr, with 7 O at 2.05 to 2.36 Å. Of the host's other atoms, these have drawn together: O–O from 2.80 to 1.49 Å. Of the host's other atoms, these have drawn apart: O–Zr from 2.16 to 3.02 Å.", "point_group": "C1", "atoms_Å": {"O#1": "0.000 0.000 0.000", "Mg#2": "1.124 1.281 1.505", "O#3": "-0.054 -0.409 1.430", "O#4": "1.745 2.587 2.951", "O#5": "-0.677 2.215 1.166", "O#6": "2.186 2.638 0.259", "Zr#7": "1.556 -1.141 -1.073", "Zr#8": "-1.489 1.530 -0.617", "O#9": "2.638 -0.034 0.449", "O#10": "2.092 -0.038 3.202"}, "largest_force_left_eV/Å": 0.007}, "electrons_in_r²SCAN": {"net_spin_μB": 0, "least_gap_within_one_spin_at_the_k_point_eV": 3.67, "energies_of_other_net_spins_above_it_unrelaxed_eV": {"2 μB": 3.16}}, "top_of_the_host's_phonon_bands_in_r²SCAN": "806 cm⁻¹, from the force constants of a perfect cell of 144 sites. Those lack the long-range field of the longest longitudinal optical waves, which may lie higher, or in a gap. Without that field a gap among the optical bands can also close, and a mode in it then isn't listed.", "local_modes": [{"r²SCAN_wavenumber_cm⁻¹": 861, "degeneracy": 1, "lies": "7% above the host's phonon bands", "motion": "It mainly stretches O#3–O#1.", "shares_of_its_kinetic_energy": {"O#1": 0.51, "O#3": 0.48}, "moves_for_a_longest_of_1": {"O#1": "0.02 0.25 -0.97", "O#3": "-0.13 -0.33 0.90"}, "changes_of_bonds_with_those_moves": {"Mg#2–O#3": 0.34, "O#1–Mg#2": 0.52, "O#1–O#3": 1.96, "O#1–Zr#7": -0.37, "O#1–Zr#8": -0.44}, "isotopes_in_r²SCAN": [{"change": "¹⁸O in place of ¹⁶O at O#1", "wavenumber_cm⁻¹": 837, "shift_cm⁻¹": -24.8}, {"change": "¹⁸O in place of ¹⁶O at O#3", "wavenumber_cm⁻¹": 838, "shift_cm⁻¹": -23.3}], "by_method_cm⁻¹": {"r²SCAN": 861, "HSE06": 943, "PBEsol": 859, "RPBE": 829}, "methods'_range_as_%_of_their_mean": 13.1}], "light_atoms_in_r²SCAN": [{"atom": "Mg#2", "neighbours_Å": {"O#4": 2.046, "O#5": 2.057, "O#3": 2.062, "O#6": 2.126, "O#9": 2.266, "O#1": 2.273, "O#10": 2.357}, "principal_axes": [{"axis": "-0.64 -0.71 -0.30", "force_constant_eV/Å²": 12.9, "own_wavenumber_cm⁻¹": 382, "quartiles_cm⁻¹": [330, 370, 410]}, {"axis": "-0.77 0.62 0.16", "force_constant_eV/Å²": 6.45, "own_wavenumber_cm⁻¹": 270, "quartiles_cm⁻¹": [220, 240, 290]}, {"axis": "-0.07 -0.33 0.94", "force_constant_eV/Å²": 5.93, "own_wavenumber_cm⁻¹": 259, "quartiles_cm⁻¹": [170, 240, 300]}]}, {"atom": "O#1", "neighbours_Å": {"O#3": 1.488, "Zr#7": 2.208, "Zr#8": 2.223, "Mg#2": 2.273}, "principal_axes": [{"axis": "-0.07 -0.18 0.98", "force_constant_eV/Å²": 24.1, "own_wavenumber_cm⁻¹": 640, "quartiles_cm⁻¹": [210, 860, 860]}, {"axis": "0.77 -0.63 -0.06", "force_constant_eV/Å²": 15.4, "own_wavenumber_cm⁻¹": 512, "quartiles_cm⁻¹": [470, 520, 540]}, {"axis": "0.63 0.75 0.18", "force_constant_eV/Å²": 4.78, "own_wavenumber_cm⁻¹": 285, "quartiles_cm⁻¹": [190, 250, 330]}]}], "bonds_by_method_Å": {"mean from Mg#2 to O#4, O#5, O#3 and O#6": {"r²SCAN": 2.073, "HSE06": 2.079, "PBEsol": 2.084, "RPBE": 2.077}, "O#1–O#3": {"r²SCAN": 1.488, "HSE06": 1.459, "PBEsol": 1.477, "RPBE": 1.498}}, "host_crystal": {"primitive_cell_Å": ["5.1534 0.0000 -0.0098", "0.0000 5.2249 0.0000", "-0.8617 0.0000 5.2606"], "supercell_matrices": {"72 sites": [[-1, 1, 1], [-1, -1, 1], [1, 0, 2]]}}, "run_times": ["r²SCAN relaxation, force constants and local modes, in VASP, in the small cell (72 atoms): 2,506 s on 16 vCPUs (AMD EPYC).", "HSE06 relaxation and displacements, in VASP, in the small cell (72 atoms): 1,914 s on 32 vCPUs (Intel Xeon).", "PBEsol relaxation and displacements, in VASP, in the small cell (72 atoms): 448 s on 16 vCPUs (Intel Xeon).", "RPBE relaxation and displacements, in VASP, in the small cell (72 atoms): 448 s on 16 vCPUs (AMD EPYC).", "r²SCAN single point at another spin, in VASP, in the small cell (72 atoms): 160 s on 16 vCPUs (Intel Xeon)."]}